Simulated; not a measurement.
{"title": "Diffusion of Os through TiB₂, as an interstitial", "series": ["Guests in TiB₂, between the sites", "Os in conducting borides, oxides and phosphides, between the sites"], "method": "Plane-wave PAW DFT in our DFT code, in a neutral periodic cell of the ideal crystal, of fixed size, at 0 K, with no zero-point energy or spin–orbit coupling. The learned potential PET-OMat-S 1.0 proposed starting structures, and gives none of the values. r²SCAN relaxed them with quicker settings: a 2×2×2 k-mesh, a smearing of 0.2 eV, coarser grids, larger cores for a host's late metals, and plane waves that fade out around 390 eV. r²SCAN's energies are single points at those structures, on a 6×6×5 mesh (interpolated from a coarser one) with that cutoff at 570 eV and a search for lower electronic and magnetic states, and are extrapolated from a smearing of 0.1 eV to none. PBEsol, RPBE and optB86b-vdW gave single points on the coarse mesh, with spin only where r²SCAN has moments and with those structures stretched to each one's own lattice, and take r²SCAN's correction for the mesh.", "search": "The potential found 18 forms and tried 94 paths between them. r²SCAN then made 27 relaxations, screened the saddles that could matter by single points, and made 17 climbing-image elastic bands, from bent starts. No saddle's vibrations were calculated. The search lets the guest push out a host atom that stays near, but adds no other defect to the ideal crystal. This is diffusion through the perfect lattice, while in a real film grain boundaries are often much faster.", "definitions": "The migration barrier is the highest saddle of the lowest path found on which the guest can travel without end, over the defect's lowest form. The highest saddle over the guest's own element is the solution energy plus the barrier. The guest comes from hexagonal close-packed Os. A relaxation volume is by how much the defect would swell the crystal at a fixed shape (which the bulk modulus also assumes), and directions are on the conventional cell's three axes.", "known_errors": "Interstitials' barriers in compounds haven't been checked against measurements. In tests, a final mesh 1.6 times as dense moved 9 barriers by 0.01 eV on average (0.4% of their size, and 0.03 eV at most), and 21 vacancies' formation energies by 0.03 eV on average (1.4% of their size, and 0.13 eV at most). Cells of twice the size moved 14 barriers by 0.09 eV on average (3.0% of their size, and 0.39 eV at most), and 12 vacancies' formation energies by 0.07 eV on average (2.3% of their size, and 0.29 eV at most). VASP in our DFT code's place moved 7 barriers by 0.01 eV on average (0.3% of their size, and 0.02 eV at most), and 4 vacancies' formation energies by 0.01 eV on average (0.3% of their size, and 0.02 eV at most). The search can miss a lower path or form. Of 53 routes that a test searched again, twice as hard and with other potentials, 4 ended with a saddle or a resting form over 0.1 eV lower, and 2 with one that much higher, by up to 23% of the barrier. ", "host": {"name": "TiB₂", "structure": "AlB₂ type", "space_group": "P6/mmm (191)", "r²SCAN lattice constants, Å": [3.025, 3.025, 3.222], "r²SCAN bulk modulus, GPa": 263, "supercell": "192 sites, at least 12.1 Å from their images", "formation energy, eV per atom": {"r²SCAN": -1.12, "PBEsol": -1.13, "RPBE": -1.04, "optB86b-vdW": -1.1}, "r²SCAN mean Bader charges, e": {"Ti": 1.54, "B": -0.77}, "r²SCAN chemical potentials, in eV from the pure elements'": {"Ti-rich": {"Ti": 0.0, "B": -1.68}, "B-rich": {"Ti": -3.36, "B": 0.0}}}, "values": {"migration barrier, eV": {"r²SCAN": 1.16, "PBEsol": 1.05, "RPBE": 1.2, "optB86b-vdW": 1.04}, "solution energy, eV": {"r²SCAN": 11.69, "PBEsol": 11.77, "RPBE": 11.13, "optB86b-vdW": 11.52}, "highest saddle over the guest's own element, eV": {"r²SCAN": 12.85, "PBEsol": 12.82, "RPBE": 12.33, "optB86b-vdW": 12.56}, "directions": "That barrier is for travel within the (0 0 1) plane or any equivalent.", "migration barrier in all three dimensions, eV": {"r²SCAN": 2.3, "PBEsol": 2.12, "RPBE": 2.22, "optB86b-vdW": 2.13}, "with the guest never resting on a host atom's site": {"lowest such form over the lowest of all, eV": {"r²SCAN": 0.69, "PBEsol": 0.69, "RPBE": 0.78, "optB86b-vdW": 0.64}, "migration barrier from that form, eV": {"r²SCAN": 0.46, "PBEsol": 0.37, "RPBE": 0.42, "optB86b-vdW": 0.4}}, "agreement": "r²SCAN, PBEsol, RPBE and optB86b-vdW put the migration barrier from 1.04 to 1.20 eV, a spread of 14% of r²SCAN's value."}, "rates": {"about": "Each is log₁₀ of a rate in s⁻¹, as ν exp(−E/kT) with that functional's energy. ν is 2.7 THz, the frequency in a sine-shaped well of the limiting hop's r²SCAN height, length and mass. That leaves out the entropy and the number of equivalent hops, which can add two or more decades, and an error of 0.1 eV is 0.75 decades at 400 °C.", "one interstitial's passages over the highest saddle": {"100 °C": {"r²SCAN": -3.2, "PBEsol": -1.8, "RPBE": -3.7, "optB86b-vdW": -1.6}, "400 °C": {"r²SCAN": 3.8, "PBEsol": 4.5, "RPBE": 3.5, "optB86b-vdW": 4.6}, "800 °C": {"r²SCAN": 7.0, "PBEsol": 7.5, "RPBE": 6.8, "optB86b-vdW": 7.5}}}, "the lowest form, in r²SCAN": {"form": "The guest is on a site of B, 0.1 Å from its centre. Empty or shared site: B (1.6 Å from the guest). An atom of B (2.0 Å from the guest) lies off the sites, 1.62 Å from an atom of B. An atom of B (2.0 Å from the guest) lies off the sites, 1.62 Å from an atom of B.", "guest's nearest atoms' distances, Å": {"B": [1.96, 1.96, 1.98, 1.98], "Ti": [2.54, 2.54, 2.54, 2.54]}, "guest's Bader charge, e": -1.23, "guest's Bader volume, Å³": 16.0, "guest's moment, μB": 0.0, "relaxation volume, Å³": 26.8, "atoms around the guest (x y z from it, Å)": "B 1.55 0.89 0.81; B 1.55 0.89 -0.81; B -1.76 0.90 0.00; B -0.09 -1.98 0.00; Ti -0.16 1.81 1.77; Ti -0.16 1.81 -1.77; Ti 1.49 -1.05 1.77; Ti 1.49 -1.05 -1.77; Ti -1.67 -0.97 1.68; Ti -1.67 -0.97 -1.68; B 1.45 2.52 0.00; B 2.92 -0.01 0.00; B -1.63 2.61 0.00; B 1.45 -2.73 0.00; B -3.17 -0.06 0.00; B -1.63 -2.72 0.00; B -0.09 -0.06 3.27; B -0.09 -0.06 -3.27; B -0.09 3.43 0.00; B 2.93 -1.80 0.00"}, "the highest saddle, in r²SCAN": {"on a hop in which": "the guest moves 1.25 Å", "guest's nearest atoms' distances, Å": {"Ti": [1.99, 2.27], "B": [2.08, 2.08, 2.08, 2.08]}, "guest's Bader charge, e": -0.7, "guest's Bader volume, Å³": 14.4, "guest's moment, μB": 0.0, "relaxation volume, Å³": 25.6, "atoms around the guest (x y z from it, Å)": "Ti -0.99 1.72 -0.01; B -0.58 -0.85 1.81; B 1.02 0.08 1.80; B -0.57 -0.85 -1.81; B 1.02 0.07 -1.81; Ti 1.14 -1.96 -0.01; B -2.06 0.15 1.63; B 0.90 1.86 1.63; B -2.06 0.15 -1.64; B 0.90 1.86 -1.64; Ti -2.07 -1.68 -0.01; Ti 2.49 0.95 -0.01; B -0.55 -2.57 1.67; B 2.50 -0.80 1.67; B -0.55 -2.57 -1.68; B 2.50 -0.80 -1.68; B -2.15 1.91 1.76; B -0.58 2.82 1.76; B -2.15 1.91 -1.77; B -0.58 2.82 -1.77; Ti -0.57 0.99 3.27; Ti -0.57 0.99 -3.28"}, "path": {"about": "Energies here are r²SCAN's with the quicker settings, over form A, which is the lowest with the final ones. These hops can be repeated without end, and each round advances the guest by 1.51 Å along [0 1 0] on average.", "forms": {"A": {"energy, eV": 0.0, "form": "The guest is on a site of B, 0.1 Å from its centre. Empty or shared site: B (1.6 Å from the guest). An atom of B (2.0 Å from the guest) lies off the sites, 1.62 Å from an atom of B. An atom of B (2.0 Å from the guest) lies off the sites, 1.62 Å from an atom of B."}, "B": {"energy, eV": 0.71, "form": "The guest lies off the sites, 1.25 Å from the nearest. Empty or shared site: Ti (1.2 Å from the guest). An atom of Ti lies off the sites, 2.03 Å from the guest."}, "C": {"energy, eV": 0.82, "form": "The guest lies off the sites, 1.61 Å from the nearest."}}, "hops": [{"from": "B", "to": "C", "in which": "the guest moves 0.51 Å", "top, eV": 0.83}, {"from": "C", "to": "B", "in which": "the guest moves 0.51 Å", "top, eV": 0.83}, {"from": "B", "to": "B", "in which": "the guest moves 1.25 Å", "top, eV": 1.14}]}, "run_times": ["r²SCAN relaxation of the perfect supercell, in our DFT code (192 atoms): 76 s on 16 vCPUs (AMD EPYC).", "r²SCAN single points at the full cutoff, on the fine mesh with a search for lower electronic states, and on the coarse mesh, in our DFT code, 7 runs (192 to 193 atoms): 39 to 48 s each on one H100.", "single points in PBEsol, RPBE, optB86b-vdW, in our DFT code, 2 runs (192 to 193 atoms): 11 to 43 s each on one H100.", "relaxations of a reference crystal or molecule in each functional, in our DFT code, 8 runs (2 to 36 atoms): 12 to 83 s each on 8 vCPUs (AMD EPYC).", "a search for forms and paths with the learned potential PET-OMat-S 1.0, which only proposes structures (193 atoms): 1,669 s on 8 vCPUs (Intel Xeon).", "a stretch of the search for the lowest path, which is many r²SCAN relaxations and elastic bands, in our DFT code (193 atoms): 458 s on one H100."]}